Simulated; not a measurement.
{"series": "Thermal ALD from Ru(EtCp)(dmpd) and H2", "what_changes": "the film or its face", "about": "These values are gathered from the members' own records, and the series may have further members that aren't given here. A pair of members is compared in the methods that have both. The methods disagree on it if two put it in opposite orders, each by more than any stated margin, and it's otherwise too close to tell if one is within that margin. Signs are counted likewise. A percentage is null where the mean size is within the margin. Agreement between methods doesn't show that they're right.", "quantities": [{"quantity": "the lowest temperature at which one dose of the precursor by itself leaves a C atom a nm² in broken ligands, in K", "methods_and_checks": ["Our own mean-field simulations of thermal ALD on one face of the film, every 25 °C from 50 to 650 °C, with rate constants from plane-wave DFT: rev-vdW-DF2's structures and vibrations, and each functional's single points. Doses are 10 Pa of the precursor for 2 s and 100 Pa of each co-reactant for 10 s. optB88-vdW is close kin to rev-vdW-DF2, and RPBE has no dispersion, which can give a molecule a false barrier to landing. The model has only the film's own surface and buries free carbon only where a quantity says so, so it can miss the decomposition that ends a real window. It assumes that by-products never return, so that an uphill cycle can run, that a dose of Si or B limits itself, and that just one layer of a compound film can react in a cycle, and mixes freely. It also assumes that H and a co-reactant's own species don't crowd the precursor's, though in DFT's layers they do. Many windows rest on that, so a note gives rev-vdW-DF2's value with shared crowding where it differs. Each cycle has its own list of steps, whose choice can change a carbon-bearing precursor's growth hundreds of times, and decide whether there is any. A full layer can jam, since a step's products need their whole size in it, which can give a false lack of growth. Growth can be very sensitive to those sizes: making one residue 7% smaller cut one cycle's a hundredfold, and giving fragments that differ only in H their own sizes, in place of one, moved some onsets by over 200 K, in several functionals alike. Growth counts as the film's where it's near its composition, the precursor doesn't go on depositing with its residues, and no one foreign solid stays favoured, with over one atom a nm² of its foreign elements on the face, through all the doses (in unlimited growth, the precursor's) of the last cycle, or of most of the last ones where they swing. One usually is after some dose, so a real film may be impure. Growth doesn't count as self-limited where a longer dose of the precursor, or of a co-reactant with Al or Zn, was found to raise the deposit steeply, to several layers. All four functionals put every checked deposition from a halide, a carbonyl or RuO4 too far uphill, by about half of its enthalpy's mean size, so a lack of growth, or etching, may be false even where they agree. This model missed our pass mark against published processes (70% of each outcome right, and temperatures within 50 K, better than guessing their median and 75% in order). So did an earlier version, whose cases guided its changes. It ran at its own doses, on flat faces, and is fitted to no case, but wasn't built blind to any. Growth counted, self-limited or not, at any temperature that the paper tried, unless one foreign solid stayed favoured. The figures are rev-vdW-DF2's. Its new cases are too few for a pass. Of 6 processes that grew the metal, it grew it in 3, but all of those are just old cases with one more dose. In 6 that grew an oxide or a nitride, it grew no metal, but nothing else either. For 7 precursors, its temperatures of decomposition were a mean 219 K from the published ones (42% of the absolute temperature; +162 K with its sign), or 120 K (23%; +40 K) if their carbon can become graphite, against 85 K for guessing their median. Many of the published ones are only upper bounds, and one is disputed. On the old cases, which are no test of the changes, it grew the metal in 19 of the 24 that did (RPBE in 4, and rev-vdW-DF2 in 2 if every adsorbate crowds every other), and wrongly in 3 of the 11 that didn't. It was off by 78 K (16%; +58 K) in 18 lowest reported temperatures of growth, against 47 K for guessing, and by 267 K (50%; +255 K) in 8 of decomposition, or 126 K (24%; +37 K) with graphite, against 86 K. Temperatures outside 50 to 650 °C count as those ends, and without graphite 9 of the 15 precursors didn't decompose below 650 °C. Most of the processes that grew the metal burn the ligands of Ru, Rh or Ir, and none confirms the model's growth from a chloride, or of a silicide or an aluminide. The model also missed our pass mark on published processes for Co, Cu, Ni, Pt, W and four nitrides, with no silicide or aluminide among them. They were listed beforehand, but the model was then changed after runs on closely related cycles, and a few weren't calculated. In rev-vdW-DF2 it grew the metal in 13 of 15 that did (7 if every adsorbate crowds every other, and 4 in RPBE), though two of those were only a Cu precursor's own decomposition. The count stayed at 13 until more of nitrogen's steps were added, which made it 14, but that came after these results had been seen, so the gain is no test. It grew the metal in just 2 of 12 more that had been set aside as poorer tests. It grew a conducting nitride in 2 of 10 that did, and only from 450 °C. Of 28 that gave an oxide, another nitride or nothing, it wrongly grew the conductor in 11 (4 with that crowding), and nothing in 14. With O₂ or O₃ as the only co-reactant, all 12 processes of Co, Cu, Ni and W really gave oxides, but it gave the metal in 7. It was off by a mean 122 K (23% of the absolute temperature; +89 K with its sign) in 11 lowest reported temperatures of growth, most of all on the nitrides, against 79 K for guessing their median. In 11 temperatures of decomposition, many only bounds and none on Cu or Ni, it was off by 264 K (51%; +264 K), or 135 K (26%; +84 K) with graphite, against 66 K. Those figures count as 650 °C the 2 that didn't grow below that, and the 7 that didn't decompose (1 with graphite)."], "members": [{"member": "Ru(0001)", "note": "None up to 923 K in RPBE. Perhaps lower in rev-vdW-DF2, r²SCAN+rVV10 and optB88-vdW. The precursor's carbon has no sink in the model's main runs, so any that stays shuts the face, and limits the growth by assumption. A lack of deposition by the precursor alone, or a window's upper end, is therefore no sign that it's stable. In the other limit, if its carbon can also become graphite with no barrier, which may be too easy, the precursor alone first goes on depositing at 250 °C in rev-vdW-DF2. Only bare C atoms and chains become graphite, so any other fragments can jam the face, and delay that by over 100 K.", "rev-vdW-DF2": 323.0, "r²SCAN+rVV10": 323.0, "optB88-vdW": 323.0}, {"member": "Ru(10-11)", "note": "None up to 923 K in RPBE. Perhaps lower in rev-vdW-DF2, r²SCAN+rVV10 and optB88-vdW. The precursor's carbon has no sink in the model's main runs, so any that stays shuts the face, and limits the growth by assumption. A lack of deposition by the precursor alone, or a window's upper end, is therefore no sign that it's stable. In the other limit, if its carbon can also become graphite with no barrier, which may be too easy, the precursor alone first goes on depositing at 300 °C in rev-vdW-DF2. Only bare C atoms and chains become graphite, so any other fragments can jam the face, and delay that by over 100 K.", "rev-vdW-DF2": 323.0, "r²SCAN+rVV10": 323.0, "optB88-vdW": 323.0}, {"member": "Ru(10-15)", "note": "Perhaps lower in rev-vdW-DF2, r²SCAN+rVV10, optB88-vdW and RPBE. In the model all sites are alike, and each fragment and top has the best place that was found, so on this face every site can act as the step's edge, and the terraces have no paths of their own. As the precursor lands, a ligand already lets go of much of its hold on the metal, so its binding includes that, and its first barriers aren't those of the whole molecule. Whether a search finds such a form is partly chance, and can make similar precursors' binding differ by over 2 eV. The precursor's carbon has no sink in the model's main runs, so any that stays shuts the face, and limits the growth by assumption. A lack of deposition by the precursor alone, or a window's upper end, is therefore no sign that it's stable. In the other limit, if its carbon can also become graphite with no barrier, which may be too easy, the precursor alone first goes on depositing at 275 °C in rev-vdW-DF2. Only bare C atoms and chains become graphite, so any other fragments can jam the face, and delay that by over 100 K.", "rev-vdW-DF2": 323.0, "r²SCAN+rVV10": 323.0, "optB88-vdW": 323.0, "RPBE": 323.0}], "agreement": {"margin": 25.0, "all methods but RPBE": {"on_each_member's_sign": {"agree": 3, "disagree": 0}, "on_each_pair's_order": {"agree": 0, "disagree": 0, "too_close_to_tell": 3}}, "all methods": {"on_each_member's_sign": {"agree": 3, "disagree": 0}, "on_each_pair's_order": {"agree": 0, "disagree": 0, "too_close_to_tell": 3}}, "r²SCAN+rVV10 against rev-vdW-DF2": {"on_each_member's_sign": {"agree": 3, "disagree": 0}, "on_each_pair's_order": {"agree": 0, "disagree": 0, "too_close_to_tell": 3}, "mean_difference": 0.0, "mean_absolute_difference_as_percent_of_the_mean_size": 0.0, "mean_absolute_difference_in_changes_between_members_as_percent_of_their_mean_size": null}, "optB88-vdW against rev-vdW-DF2": {"on_each_member's_sign": {"agree": 3, "disagree": 0}, "on_each_pair's_order": {"agree": 0, "disagree": 0, "too_close_to_tell": 3}, "mean_difference": 0.0, "mean_absolute_difference_as_percent_of_the_mean_size": 0.0, "mean_absolute_difference_in_changes_between_members_as_percent_of_their_mean_size": null}}}, {"quantity": "the lowest temperature at which the precursor by itself goes on depositing if its carbon can also become graphite with no barrier, in K", "methods_and_checks": ["Our own mean-field simulations of thermal ALD on one face of the film, every 25 °C from 50 to 650 °C, with rate constants from plane-wave DFT: rev-vdW-DF2's structures and vibrations, and each functional's single points. Doses are 10 Pa of the precursor for 2 s and 100 Pa of each co-reactant for 10 s. optB88-vdW is close kin to rev-vdW-DF2, and RPBE has no dispersion, which can give a molecule a false barrier to landing. The model has only the film's own surface and buries free carbon only where a quantity says so, so it can miss the decomposition that ends a real window. It assumes that by-products never return, so that an uphill cycle can run, that a dose of Si or B limits itself, and that just one layer of a compound film can react in a cycle, and mixes freely. It also assumes that H and a co-reactant's own species don't crowd the precursor's, though in DFT's layers they do. Many windows rest on that, so a note gives rev-vdW-DF2's value with shared crowding where it differs. Each cycle has its own list of steps, whose choice can change a carbon-bearing precursor's growth hundreds of times, and decide whether there is any. A full layer can jam, since a step's products need their whole size in it, which can give a false lack of growth. Growth can be very sensitive to those sizes: making one residue 7% smaller cut one cycle's a hundredfold, and giving fragments that differ only in H their own sizes, in place of one, moved some onsets by over 200 K, in several functionals alike. Growth counts as the film's where it's near its composition, the precursor doesn't go on depositing with its residues, and no one foreign solid stays favoured, with over one atom a nm² of its foreign elements on the face, through all the doses (in unlimited growth, the precursor's) of the last cycle, or of most of the last ones where they swing. One usually is after some dose, so a real film may be impure. Growth doesn't count as self-limited where a longer dose of the precursor, or of a co-reactant with Al or Zn, was found to raise the deposit steeply, to several layers. All four functionals put every checked deposition from a halide, a carbonyl or RuO4 too far uphill, by about half of its enthalpy's mean size, so a lack of growth, or etching, may be false even where they agree. This model missed our pass mark against published processes (70% of each outcome right, and temperatures within 50 K, better than guessing their median and 75% in order). So did an earlier version, whose cases guided its changes. It ran at its own doses, on flat faces, and is fitted to no case, but wasn't built blind to any. Growth counted, self-limited or not, at any temperature that the paper tried, unless one foreign solid stayed favoured. The figures are rev-vdW-DF2's. Its new cases are too few for a pass. Of 6 processes that grew the metal, it grew it in 3, but all of those are just old cases with one more dose. In 6 that grew an oxide or a nitride, it grew no metal, but nothing else either. For 7 precursors, its temperatures of decomposition were a mean 219 K from the published ones (42% of the absolute temperature; +162 K with its sign), or 120 K (23%; +40 K) if their carbon can become graphite, against 85 K for guessing their median. Many of the published ones are only upper bounds, and one is disputed. On the old cases, which are no test of the changes, it grew the metal in 19 of the 24 that did (RPBE in 4, and rev-vdW-DF2 in 2 if every adsorbate crowds every other), and wrongly in 3 of the 11 that didn't. It was off by 78 K (16%; +58 K) in 18 lowest reported temperatures of growth, against 47 K for guessing, and by 267 K (50%; +255 K) in 8 of decomposition, or 126 K (24%; +37 K) with graphite, against 86 K. Temperatures outside 50 to 650 °C count as those ends, and without graphite 9 of the 15 precursors didn't decompose below 650 °C. Most of the processes that grew the metal burn the ligands of Ru, Rh or Ir, and none confirms the model's growth from a chloride, or of a silicide or an aluminide. The model also missed our pass mark on published processes for Co, Cu, Ni, Pt, W and four nitrides, with no silicide or aluminide among them. They were listed beforehand, but the model was then changed after runs on closely related cycles, and a few weren't calculated. In rev-vdW-DF2 it grew the metal in 13 of 15 that did (7 if every adsorbate crowds every other, and 4 in RPBE), though two of those were only a Cu precursor's own decomposition. The count stayed at 13 until more of nitrogen's steps were added, which made it 14, but that came after these results had been seen, so the gain is no test. It grew the metal in just 2 of 12 more that had been set aside as poorer tests. It grew a conducting nitride in 2 of 10 that did, and only from 450 °C. Of 28 that gave an oxide, another nitride or nothing, it wrongly grew the conductor in 11 (4 with that crowding), and nothing in 14. With O₂ or O₃ as the only co-reactant, all 12 processes of Co, Cu, Ni and W really gave oxides, but it gave the metal in 7. It was off by a mean 122 K (23% of the absolute temperature; +89 K with its sign) in 11 lowest reported temperatures of growth, most of all on the nitrides, against 79 K for guessing their median. In 11 temperatures of decomposition, many only bounds and none on Cu or Ni, it was off by 264 K (51%; +264 K), or 135 K (26%; +84 K) with graphite, against 66 K. Those figures count as 650 °C the 2 that didn't grow below that, and the 7 that didn't decompose (1 with graphite)."], "members": [{"member": "Ru(0001)", "note": "No temperature can be given in RPBE. The precursor's carbon has no sink in the model's main runs, so any that stays shuts the face, and limits the growth by assumption. A lack of deposition by the precursor alone, or a window's upper end, is therefore no sign that it's stable. In the other limit, if its carbon can also become graphite with no barrier, which may be too easy, the precursor alone first goes on depositing at 250 °C in rev-vdW-DF2. Only bare C atoms and chains become graphite, so any other fragments can jam the face, and delay that by over 100 K.", "rev-vdW-DF2": 523.0, "r²SCAN+rVV10": 548.0, "optB88-vdW": 523.0}, {"member": "Ru(10-11)", "note": "No temperature can be given in RPBE. The precursor's carbon has no sink in the model's main runs, so any that stays shuts the face, and limits the growth by assumption. A lack of deposition by the precursor alone, or a window's upper end, is therefore no sign that it's stable. In the other limit, if its carbon can also become graphite with no barrier, which may be too easy, the precursor alone first goes on depositing at 300 °C in rev-vdW-DF2. Only bare C atoms and chains become graphite, so any other fragments can jam the face, and delay that by over 100 K.", "rev-vdW-DF2": 573.0, "r²SCAN+rVV10": 623.0, "optB88-vdW": 573.0}, {"member": "Ru(10-15)", "note": "In the model all sites are alike, and each fragment and top has the best place that was found, so on this face every site can act as the step's edge, and the terraces have no paths of their own. As the precursor lands, a ligand already lets go of much of its hold on the metal, so its binding includes that, and its first barriers aren't those of the whole molecule. Whether a search finds such a form is partly chance, and can make similar precursors' binding differ by over 2 eV. The precursor's carbon has no sink in the model's main runs, so any that stays shuts the face, and limits the growth by assumption. A lack of deposition by the precursor alone, or a window's upper end, is therefore no sign that it's stable. In the other limit, if its carbon can also become graphite with no barrier, which may be too easy, the precursor alone first goes on depositing at 275 °C in rev-vdW-DF2. Only bare C atoms and chains become graphite, so any other fragments can jam the face, and delay that by over 100 K.", "rev-vdW-DF2": 548.0, "r²SCAN+rVV10": 598.0, "optB88-vdW": 573.0, "RPBE": 548.0}], "agreement": {"margin": 25.0, "all methods but RPBE": {"on_each_member's_sign": {"agree": 3, "disagree": 0}, "on_each_pair's_order": {"agree": 1, "disagree": 0, "too_close_to_tell": 2}}, "all methods": {"on_each_member's_sign": {"agree": 3, "disagree": 0}, "on_each_pair's_order": {"agree": 1, "disagree": 0, "too_close_to_tell": 2}}, "r²SCAN+rVV10 against rev-vdW-DF2": {"on_each_member's_sign": {"agree": 3, "disagree": 0}, "on_each_pair's_order": {"agree": 1, "disagree": 0, "too_close_to_tell": 2}, "mean_difference": 41.7, "mean_absolute_difference_as_percent_of_the_mean_size": 7.6, "mean_absolute_difference_in_changes_between_members_as_percent_of_their_mean_size": 50.0}, "optB88-vdW against rev-vdW-DF2": {"on_each_member's_sign": {"agree": 3, "disagree": 0}, "on_each_pair's_order": {"agree": 1, "disagree": 0, "too_close_to_tell": 2}, "mean_difference": 8.33, "mean_absolute_difference_as_percent_of_the_mean_size": 1.5, "mean_absolute_difference_in_changes_between_members_as_percent_of_their_mean_size": 50.0}}}, {"quantity": "the width of the film's window of self-limited growth up to 400 °C, in K (25 for each temperature in it)", "methods_and_checks": ["Our own mean-field simulations of thermal ALD on one face of the film, every 25 °C from 50 to 650 °C, with rate constants from plane-wave DFT: rev-vdW-DF2's structures and vibrations, and each functional's single points. Doses are 10 Pa of the precursor for 2 s and 100 Pa of each co-reactant for 10 s. optB88-vdW is close kin to rev-vdW-DF2, and RPBE has no dispersion, which can give a molecule a false barrier to landing. The model has only the film's own surface and buries free carbon only where a quantity says so, so it can miss the decomposition that ends a real window. It assumes that by-products never return, so that an uphill cycle can run, that a dose of Si or B limits itself, and that just one layer of a compound film can react in a cycle, and mixes freely. It also assumes that H and a co-reactant's own species don't crowd the precursor's, though in DFT's layers they do. Many windows rest on that, so a note gives rev-vdW-DF2's value with shared crowding where it differs. Each cycle has its own list of steps, whose choice can change a carbon-bearing precursor's growth hundreds of times, and decide whether there is any. A full layer can jam, since a step's products need their whole size in it, which can give a false lack of growth. Growth can be very sensitive to those sizes: making one residue 7% smaller cut one cycle's a hundredfold, and giving fragments that differ only in H their own sizes, in place of one, moved some onsets by over 200 K, in several functionals alike. Growth counts as the film's where it's near its composition, the precursor doesn't go on depositing with its residues, and no one foreign solid stays favoured, with over one atom a nm² of its foreign elements on the face, through all the doses (in unlimited growth, the precursor's) of the last cycle, or of most of the last ones where they swing. One usually is after some dose, so a real film may be impure. Growth doesn't count as self-limited where a longer dose of the precursor, or of a co-reactant with Al or Zn, was found to raise the deposit steeply, to several layers. All four functionals put every checked deposition from a halide, a carbonyl or RuO4 too far uphill, by about half of its enthalpy's mean size, so a lack of growth, or etching, may be false even where they agree. This model missed our pass mark against published processes (70% of each outcome right, and temperatures within 50 K, better than guessing their median and 75% in order). So did an earlier version, whose cases guided its changes. It ran at its own doses, on flat faces, and is fitted to no case, but wasn't built blind to any. Growth counted, self-limited or not, at any temperature that the paper tried, unless one foreign solid stayed favoured. The figures are rev-vdW-DF2's. Its new cases are too few for a pass. Of 6 processes that grew the metal, it grew it in 3, but all of those are just old cases with one more dose. In 6 that grew an oxide or a nitride, it grew no metal, but nothing else either. For 7 precursors, its temperatures of decomposition were a mean 219 K from the published ones (42% of the absolute temperature; +162 K with its sign), or 120 K (23%; +40 K) if their carbon can become graphite, against 85 K for guessing their median. Many of the published ones are only upper bounds, and one is disputed. On the old cases, which are no test of the changes, it grew the metal in 19 of the 24 that did (RPBE in 4, and rev-vdW-DF2 in 2 if every adsorbate crowds every other), and wrongly in 3 of the 11 that didn't. It was off by 78 K (16%; +58 K) in 18 lowest reported temperatures of growth, against 47 K for guessing, and by 267 K (50%; +255 K) in 8 of decomposition, or 126 K (24%; +37 K) with graphite, against 86 K. Temperatures outside 50 to 650 °C count as those ends, and without graphite 9 of the 15 precursors didn't decompose below 650 °C. Most of the processes that grew the metal burn the ligands of Ru, Rh or Ir, and none confirms the model's growth from a chloride, or of a silicide or an aluminide. The model also missed our pass mark on published processes for Co, Cu, Ni, Pt, W and four nitrides, with no silicide or aluminide among them. They were listed beforehand, but the model was then changed after runs on closely related cycles, and a few weren't calculated. In rev-vdW-DF2 it grew the metal in 13 of 15 that did (7 if every adsorbate crowds every other, and 4 in RPBE), though two of those were only a Cu precursor's own decomposition. The count stayed at 13 until more of nitrogen's steps were added, which made it 14, but that came after these results had been seen, so the gain is no test. It grew the metal in just 2 of 12 more that had been set aside as poorer tests. It grew a conducting nitride in 2 of 10 that did, and only from 450 °C. Of 28 that gave an oxide, another nitride or nothing, it wrongly grew the conductor in 11 (4 with that crowding), and nothing in 14. With O₂ or O₃ as the only co-reactant, all 12 processes of Co, Cu, Ni and W really gave oxides, but it gave the metal in 7. It was off by a mean 122 K (23% of the absolute temperature; +89 K with its sign) in 11 lowest reported temperatures of growth, most of all on the nitrides, against 79 K for guessing their median. In 11 temperatures of decomposition, many only bounds and none on Cu or Ni, it was off by 264 K (51%; +264 K), or 135 K (26%; +84 K) with graphite, against 66 K. Those figures count as 650 °C the 2 that didn't grow below that, and the 7 that didn't decompose (1 with graphite)."], "members": [{"member": "Ru(0001)", "note": "The precursor's carbon has no sink in the model's main runs, so any that stays shuts the face, and limits the growth by assumption. A lack of deposition by the precursor alone, or a window's upper end, is therefore no sign that it's stable. In the other limit, if its carbon can also become graphite with no barrier, which may be too easy, the precursor alone first goes on depositing at 250 °C in rev-vdW-DF2. Only bare C atoms and chains become graphite, so any other fragments can jam the face, and delay that by over 100 K.", "rev-vdW-DF2": 0.0, "r²SCAN+rVV10": 0.0, "optB88-vdW": 0.0, "RPBE": 0.0}, {"member": "Ru(10-11)", "note": "The precursor's carbon has no sink in the model's main runs, so any that stays shuts the face, and limits the growth by assumption. A lack of deposition by the precursor alone, or a window's upper end, is therefore no sign that it's stable. In the other limit, if its carbon can also become graphite with no barrier, which may be too easy, the precursor alone first goes on depositing at 300 °C in rev-vdW-DF2. Only bare C atoms and chains become graphite, so any other fragments can jam the face, and delay that by over 100 K.", "rev-vdW-DF2": 0.0, "r²SCAN+rVV10": 0.0, "optB88-vdW": 0.0, "RPBE": 0.0}, {"member": "Ru(10-15)", "note": "In the model all sites are alike, and each fragment and top has the best place that was found, so on this face every site can act as the step's edge, and the terraces have no paths of their own. As the precursor lands, a ligand already lets go of much of its hold on the metal, so its binding includes that, and its first barriers aren't those of the whole molecule. Whether a search finds such a form is partly chance, and can make similar precursors' binding differ by over 2 eV. The precursor's carbon has no sink in the model's main runs, so any that stays shuts the face, and limits the growth by assumption. A lack of deposition by the precursor alone, or a window's upper end, is therefore no sign that it's stable. In the other limit, if its carbon can also become graphite with no barrier, which may be too easy, the precursor alone first goes on depositing at 275 °C in rev-vdW-DF2. Only bare C atoms and chains become graphite, so any other fragments can jam the face, and delay that by over 100 K.", "rev-vdW-DF2": 0.0, "r²SCAN+rVV10": 0.0, "optB88-vdW": 0.0, "RPBE": 0.0}], "agreement": {"margin": 25.0, "all methods but RPBE": {"on_each_member's_sign": {"agree": 0, "disagree": 0, "too_close_to_tell": 3}, "on_each_pair's_order": {"agree": 0, "disagree": 0, "too_close_to_tell": 3}}, "all methods": {"on_each_member's_sign": {"agree": 0, "disagree": 0, "too_close_to_tell": 3}, "on_each_pair's_order": {"agree": 0, "disagree": 0, "too_close_to_tell": 3}}, "r²SCAN+rVV10 against rev-vdW-DF2": {"on_each_member's_sign": {"agree": 0, "disagree": 0, "too_close_to_tell": 3}, "on_each_pair's_order": {"agree": 0, "disagree": 0, "too_close_to_tell": 3}, "mean_difference": 0.0, "mean_absolute_difference_as_percent_of_the_mean_size": null, "mean_absolute_difference_in_changes_between_members_as_percent_of_their_mean_size": null}, "optB88-vdW against rev-vdW-DF2": {"on_each_member's_sign": {"agree": 0, "disagree": 0, "too_close_to_tell": 3}, "on_each_pair's_order": {"agree": 0, "disagree": 0, "too_close_to_tell": 3}, "mean_difference": 0.0, "mean_absolute_difference_as_percent_of_the_mean_size": null, "mean_absolute_difference_in_changes_between_members_as_percent_of_their_mean_size": null}, "RPBE against rev-vdW-DF2": {"on_each_member's_sign": {"agree": 0, "disagree": 0, "too_close_to_tell": 3}, "on_each_pair's_order": {"agree": 0, "disagree": 0, "too_close_to_tell": 3}, "mean_difference": 0.0, "mean_absolute_difference_as_percent_of_the_mean_size": null, "mean_absolute_difference_in_changes_between_members_as_percent_of_their_mean_size": null}}}]}